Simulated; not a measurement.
{"formula": "Eu(OH)At", "space_group": "Pnma", "property": "effective masses", "method": {"name": "r²SCAN without spin–orbit coupling or phonons, as the bare bands' conductivity masses, averaged over each edge's carriers at 300 K", "program": "The DFT code and BoltzTraP2 26.3.1"}, "notes": ["A carrier's mass is the harmonic mean over directions.", "The distance to the next band is the least at one k-point, among the states within 0.1 eV of the edge.", "A density-of-states mass is that of one band with both spins which would hold as many carriers.", "The moments are held in their order, which a real crystal may have lost at 300 K. Another order, even of nearly the same energy, can halve or double a heavy mass.", "Values are capped at 50 mₑ. A heavier mass is only rough, and the interpolation's noise can make it far too light.", "r²SCAN puts europium's filled 4f states too high, so the holes here may be theirs where a real crystal's aren't.", "Coordinates of k are in the reciprocal axes of the conventional cell.", "The remaining notes are on the crystal's structure and ground state.", "Nearly all the compounds of At from which the hull is built are copies of like elements' compounds, so a missing competing phase is likelier than usual.", "r²SCAN can make the volume of a compound of divalent Eu 5% too small. Spin–orbit coupling, left out unless a result names it, is strong in At. In our r²SCAN tests it raised four astatides' formation energies by 0.2 eV per At atom, lowered KAtF₄'s by as much, and narrowed the astatides' gaps by up to 0.9 eV.", "r²SCAN puts europium's filled 4f states too high, so the real gap may be much wider than r²SCAN's.", "The ground state's two gaps alone don't show whether spin–orbit coupling has inverted the bands.", "With spin–orbit coupling a gap in r²SCAN is usually too narrow, unless the bands are inverted, so it needn't be nearer the real one than the gap without.", "r²SCAN can choose the wrong magnetic order, or give one to a crystal that really has none."], "caution": "Some of these results are doubtful; see the notes after them.", "structure": {"cell": {"a": 7.865, "b": 4.252, "c": 10.94}, "sites": [["Eu", "4c", 0.1762, 0.25, 0.0765], ["O", "4c", 0.3718, 0.25, 0.4684], ["H", "4c", 0.2934, 0.25, 0.4004], ["At", "4c", 0.4731, 0.25, 0.8205]], "relaxed_in": "r²SCAN", "starting_structure": "a guess, made by putting other elements into another crystal's structure, with its cell estimated from like compounds, by learned potentials and a fit to DFT's volumes"}, "values": {"electron_mass_mₑ": 0.25, "electron_masses_by_direction_mₑ": {"along b": 0.21, "along a": 0.27, "along c": 0.29}, "electron_density_of_states_mass_mₑ": 0.16, "effective_density_of_conduction_states_at_300_K_per_cm3": 1.6e+18, "conduction_bottom_at": "Γ", "distance_to_the_next_conduction_band_of_its_spin_eV": 0.72, "distance_to_the_conduction_bottom_of_the_other_spin_eV": 0.36, "hole_mass_mₑ": "over 50", "hole_masses_by_direction_mₑ": {"along b": 35, "along a": "over 50", "along c": "over 50"}, "hole_density_of_states_mass_mₑ": 37, "effective_density_of_valence_states_at_300_K_per_cm3": 5.6e+21, "valence_top_at": "zone-boundary point k = (0, 0.5, 0.5)", "distance_to_the_next_valence_band_of_its_spin_eV": 0.0, "distance_to_the_valence_top_of_the_other_spin_eV": 2.85}, "ground_state": {"method": "r²SCAN", "program": "dft", "energy_above_hull_meV_per_atom": 0, "magnetic_order": "ferromagnetic"}, "notes_on_the_results": {"notes": ["Spin–orbit coupling, which is left out, takes much of r²SCAN's gap, so the real masses may be far from these, and even several times lighter.", "Holes, whose edge lies at the zone-boundary point k = (0, 0.5, 0.5): 34.8 mₑ along b, 300 along a and 540 along c, with a harmonic mean of 89. Their density-of-states mass, that of one band with both spins which would hold as many carriers as all their valleys do, is 36.7 mₑ. Two bands of one spin meet at the edge, to within 5 meV. The other spin's edge lies about 2.85 eV lower.", "HSE06 puts the valence top at zone-boundary point k = (0, 0.5, 0), so the holes' masses may differ from these.", "The gap of these bands, 0.29 eV, is well under HSE06's, 2.04, so a light band's mass is probably too light."], "on_the_method": {"known_error": "We have no test on magnets or on bands as narrow as its holes', whose masses depend strongly on the functional, and whose real carriers often hop as small polarons."}}, "run_times": {"this_property": ["r²SCAN single point with band energies, 7 runs (16 atoms, 112 k-points, spin-polarised): from 49 s (bands at 36 k-points) to 4.7 min (bands at 320 k-points) on 16 vCPUs (Intel Xeon), summing to 18 min.", "BoltzTraP2, band interpolation and Boltzmann transport (16 atoms, 30 bands, 246 irreducible k-points): 18 s on 4 vCPUs (Intel Xeon).", "Together these used 4.7 vCPU-hours."]}}